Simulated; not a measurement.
{"material": "Pm-3m KHgF₃(110) on P2₁/c La₂SiO₅(010)", "family": "junctions of semiconductors and insulators", "design": {"substrate": "La2SiO5", "film": "KHgF3", "fit": 1}, "method": "One abrupt interface between two stoichiometric slabs in vacuum, at 0 K, with the film strained to the substrate. Indices are on the axes of each space group's standard setting. Each crystal was relaxed beforehand in r²SCAN+rVV10 in VASP. The learned potential PET-MAD ranked its faces and endings, and with D3 chose the arrangement, and but for magnetic metals and some other magnets set the film's thinning and inner displacements and each slab's far face, which DFT holds as they are. r²SCAN+rVV10 in our DFT code (PAW, 480 eV, dipole correction) relaxed up to 6 Å on each side of the interface, and the same atoms of each slab alone, for up to three pairs of endings. The values are those of the pair with the highest work of separation less the cost of its two cuts, which is the potential's less what the bare slabs gain in DFT. Band edges are those of the unstrained bulk crystals in HSE06, plus any spin–orbit shift from r²SCAN in VASP, lined up by the atoms' potentials in each slab's middle, and followed to the interface along any field there.", "check_against_measurements": {"summary": "The valence offsets were compared with published measurements on 103 pairs, whatever face was measured, and the conduction offsets on 40, many of them derived from measured gaps. They were 0.91 and 0.93 eV off (root mean square). Half of the valence offsets were within 0.38 eV, but 19 missed by over 1 eV, and the worst by 3.9 eV. Sorted afterwards, those with a face that is said to be made neutral by a partly filled plane, or with a warning of a field, did no better than predicting no change, and those with a gap of over 6 eV were about 1.2 eV off. The work and the dipole are unchecked. About a fifth of the library was added after this comparison: most of its magnets, ordered alloys and semimetals, every crystal of over 24 atoms, and those with Pr, Nd or a noble gas.", "properties": {"valence offset": {"bar": "missed, with a mean error in a change of 0.92 eV, against a bar of 0.35 and 1.76 for predicting no change", "least_change_taken_as_resolved": "0.95 eV"}, "conduction offset": {"bar": "missed, with a mean error in a change of 0.70 eV, against a bar of 0.35 and 1.42 for predicting no change", "least_change_taken_as_resolved": "0.95 eV"}}}, "warnings": ["Only those faces of La₂SiO₅ that have small cells were tried, so it may have one of lower energy.", "Nothing tests how far the two crystals would react in time, or whether this interface could be grown. Other faces, endings or oxygen contents can give very different values."], "caution": "Some of these results are doubtful; see the notes after them.", "substrate": {"formula": "La2SiO5", "space_group": "P2_1/c", "lattice_lengths_A": [9.279, 7.502, 7.012], "face": "(010)", "cells_in_the_ending": 1, "outer_planes_before_relaxing": "O, La₂O₂ at 0.8 Å, SiO at 1.3 Å, O at 1.6 Å", "on_the_relaxed_bare_face": "each element's outermost atom lies at a depth of 0.0 Å for O, 0.9 Å for La and 1.2 Å for Si", "hse06_gap_eV": 6.24, "r2scan_rvv10_gap_without_spin_orbit_coupling_eV": 5.07, "spin_orbit_coupling_included": true, "bare_ionisation_energy_eV": 6.88, "bare_electron_affinity_eV": 0.64}, "film": {"formula": "KHgF3", "space_group": "Pm-3m", "lattice_lengths_A": [4.51, 4.51, 4.51], "face": "(110)", "cells_in_the_ending": 1, "outer_planes_before_relaxing": "F, KHgF at 1.6 Å (the cut goes through a plane of F₂, and leaves it partly filled, with F)", "on_the_relaxed_bare_face": "each element's outermost atom lies at a depth of 0.0 Å for F, 1.1 Å for Hg and 1.2 Å for K", "note": "The lattice lengths are the unstrained crystal's, and the bare levels the strained film's.", "hse06_gap_eV": 2.17, "r2scan_rvv10_gap_without_spin_orbit_coupling_eV": 1.03, "spin_orbit_coupling_included": true, "bare_ionisation_energy_eV": 7.16, "bare_electron_affinity_eV": 4.99}, "fit": "4 cells of KHgF₃(110) on 2 of La₂SiO₅(010), with [001] along [100], in 123.3 Å² and 300 atoms; the film is strained by +4.4% and +2.6% in the plane and −4.9% along its normal", "values": {"valence_offset_eV": 0.13, "conduction_offset_eV": -3.95, "work_of_separation_J_per_m2": 1.14, "shortest_distance_across_A": 2.05, "interface_dipole_eV": 0.41, "alignment": "between types I and II, as the two valence edges are nearly level"}, "standard_errors": {}, "definitions": {"valence_offset_eV": "The film's valence edge less the substrate's.", "conduction_offset_eV": "The film's conduction edge less the substrate's.", "work_of_separation_J_per_m2": "The energy to part the interface into two relaxed slabs, with the film still strained.", "shortest_distance_across_A": "The shortest distance between an atom of the substrate and one of the film.", "interface_dipole_eV": "How far joining raises the film's levels against the substrate's, from where a common vacuum level puts them."}, "search": ["the learned potential PET-MAD, with D3's dispersion, relaxed 32 placings, and has a work of separation of 1.30 J/m² for this one", "La₂SiO₅ ends, before relaxing and in one cell of its face, in O, La₂O₂ at 0.8 Å, SiO at 1.3 Å, O at 1.6 Å", "KHgF₃ ends, before relaxing and in one cell of its face, in F, KHgF at 1.6 Å (the cut goes through a plane of F₂, and leaves it partly filled, with F)"], "other_endings": [], "bonding": "shortest distance across 2.05 Å (Hg–O, the film's atom first); contacts within 1.17 times their covalent radii and 0.7 Å of both atoms' shortest: Hg–O 1.6 per nm² at 2.05–2.09 Å, F–La 4.9 per nm² at 2.34–2.45 Å, K–O 3.2 per nm² at 2.84–3.14 Å", "structure": {"cell_A": [[-2.962, 8.794, 0.0], [-14.023, 0.0, 0.0], [0.0, 0.0, 53.76]], "symbols": "O La O O La Si O O O O Si La O O La O O La O O La Si O O O O Si La O O La O O La O O La Si O O O O Si La O O La O O La O O La Si O O O O Si La O O La O O La O O La Si O O O O Si La O O La O O La O O La Si O O O O Si La O O La O O La O O La Si O O O O Si La O O La O O La O O La Si O O O O Si La O O La O O La O O La Si O O O O Si La O O La O O La O O La Si O O O O Si La O O La O F K Hg F F F K Hg F F F K Hg F F F K Hg F F F K Hg F F F K Hg F F F K Hg F F F K Hg F F F K Hg F F F K Hg F F F K Hg F F F K Hg F F F K Hg F F F K Hg F F F K Hg F F F K Hg F F F K Hg F F F K Hg F F F K Hg F F F K Hg F F F K Hg F F F K Hg F F F K Hg F F F K Hg F F F K Hg F F F K Hg F F F K Hg F F F K Hg F F", "substrate_atoms": 160, "positions_from_the_learned_potential_A": [[-7.29, 3.74, 7.22], [-6.09, 5.48, 8.27], [-14.21, 1.08, 8.01], [-5.99, 7.81, 8.02], [-8.11, 8.63, 8.07], [-7.39, 2.65, 8.38], [-8.26, 6.3, 8.46], [-3.75, 5.42, 8.81], [-6.21, 3.13, 9.44], [-1.72, 2.62, 9.38], [-2.46, 6.11, 9.53], [-1.85, 0.14, 9.7], [-4.22, 0.94, 9.83], [-9.67, 7.7, 9.94], [-3.92, 3.39, 10.22], [-2.1, 5.21, 10.83], [-5.68, 5.25, 10.86], [-7.49, 3.4, 11.58], [-6.06, 7.77, 11.72], [-0.67, 1.0, 11.75], [-5.44, 0.08, 11.77], [-5.89, 6.2, 12.14], [-5.29, 2.57, 12.2], [-2.82, 3.19, 12.46], [-7.14, 5.59, 13.0], [-4.66, 6.22, 13.25], [-4.1, 2.63, 13.3], [-4.57, 8.69, 13.66], [-9.31, 7.8, 13.67], [-3.9, 1.05, 13.71], [-2.47, 5.37, 13.87], [-4.34, 3.58, 14.58], [-7.84, 3.58, 14.62], [-5.97, 5.37, 15.32], [-0.39, 1.05, 15.48], [-5.81, 7.8, 15.52], [-8.07, 8.69, 15.54], [-7.6, 2.63, 15.89], [-8.17, 6.22, 15.94], [-3.64, 5.59, 16.19], [-6.34, 3.2, 16.75], [-1.8, 2.58, 17.0], [-2.37, 6.17, 17.06], [-1.9, 0.1, 17.41], [-4.17, 0.99, 17.42], [-9.58, 7.74, 17.46], [-4.0, 3.42, 17.63], [-2.13, 5.21, 18.33], [-5.64, 5.21, 18.37], [-7.51, 3.42, 19.07], [-6.07, 7.74, 19.23], [-0.66, 0.99, 19.27], [-5.41, 0.1, 19.29], [-5.88, 6.17, 19.64], [-5.31, 2.58, 19.69], [-2.83, 3.2, 19.94], [-7.15, 5.58, 20.47], [-4.66, 6.2, 20.73], [-4.09, 2.61, 20.8], [-4.55, 8.71, 21.21], [-9.3, 7.76, 21.15], [-3.91, 1.04, 21.2], [-2.47, 5.36, 21.37], [-4.31, 3.58, 22.05], [-7.91, 3.58, 22.16], [-6.01, 5.35, 22.75], [-14.26, 1.1, 22.92], [-5.78, 7.79, 23.01], [-8.1, 8.67, 23.15], [-7.55, 2.66, 23.45], [-8.18, 6.15, 23.58], [-3.77, 5.56, 23.72], [-6.25, 3.34, 24.15], [-1.85, 2.56, 24.21], [-2.5, 6.18, 24.55], [-1.89, 0.12, 24.91], [-4.14, 0.94, 24.86], [-9.69, 7.76, 24.92], [-3.96, 3.19, 24.9], [-2.27, 5.19, 25.84], [-14.3, 3.74, 7.22], [-13.11, 5.48, 8.27], [-7.19, 1.08, 8.01], [-13.0, 7.81, 8.02], [-15.13, 8.63, 8.07], [-14.4, 2.65, 8.38], [-15.27, 6.3, 8.46], [-10.76, 5.42, 8.81], [-13.22, 3.13, 9.44], [-8.73, 2.62, 9.38], [-9.47, 6.11, 9.53], [-8.86, 0.14, 9.7], [-11.23, 0.94, 9.83], [-2.66, 7.7, 9.94], [-10.93, 3.39, 10.22], [-9.12, 5.21, 10.83], [-12.69, 5.25, 10.86], [-14.5, 3.4, 11.58], [-13.08, 7.77, 11.72], [-7.68, 1.0, 11.75], [-12.45, 0.08, 11.77], [-12.9, 6.2, 12.14], [-12.31, 2.57, 12.2], [-9.83, 3.19, 12.46], [-14.15, 5.59, 13.0], [-11.68, 6.22, 13.25], [-11.11, 2.63, 13.3], [-11.58, 8.69, 13.66], [-16.33, 7.8, 13.67], [-10.91, 1.05, 13.71], [-9.48, 5.37, 13.87], [-11.35, 3.58, 14.58], [-14.85, 3.58, 14.62], [-12.98, 5.37, 15.32], [-7.41, 1.05, 15.48], [-12.82, 7.8, 15.52], [-15.08, 8.69, 15.54], [-14.61, 2.63, 15.89], [-15.18, 6.22, 15.94], [-10.65, 5.59, 16.19], [-13.35, 3.2, 16.75], [-8.82, 2.58, 17.0], [-9.38, 6.17, 17.06], [-8.91, 0.1, 17.41], [-11.18, 0.99, 17.42], [-16.59, 7.74, 17.46], [-11.01, 3.42, 17.63], [-9.14, 5.21, 18.33], [-12.65, 5.21, 18.37], [-14.52, 3.42, 19.07], [-13.09, 7.74, 19.23], [-7.67, 0.99, 19.27], [-12.42, 0.1, 19.29], [-12.89, 6.17, 19.64], [-12.32, 2.58, 19.69], [-9.84, 3.2, 19.94], [-14.18, 5.63, 20.47], [-11.67, 6.2, 20.73], [-11.11, 2.6, 20.81], [-11.56, 8.72, 21.19], [-16.33, 7.76, 21.16], [-10.92, 1.04, 21.2], [-9.49, 5.37, 21.38], [-11.32, 3.55, 22.08], [-14.74, 3.58, 21.96], [-13.02, 5.44, 22.82], [-7.33, 1.09, 22.97], [-12.84, 7.81, 22.92], [-15.13, 8.65, 23.16], [-14.55, 2.68, 23.29], [-15.28, 6.12, 23.48], [-10.67, 5.6, 23.58], [-13.33, 3.35, 24.17], [-8.75, 2.5, 24.54], [-9.5, 6.21, 24.55], [-11.88, 8.79, 24.89], [-11.07, 0.95, 24.86], [-2.67, 7.73, 24.92], [-10.96, 3.23, 24.72], [-9.47, 5.24, 25.87], [-6.17, 8.25, 46.54], [-14.15, 7.91, 45.34], [-1.56, 0.01, 45.42], [-3.92, 6.56, 44.77], [-13.68, 0.66, 44.81], [-6.27, 8.24, 43.76], [-4.54, 6.32, 42.26], [-12.83, 1.0, 42.61], [-14.88, 7.65, 42.35], [-6.37, 8.16, 41.03], [-0.28, 0.47, 41.03], [-14.95, 7.61, 39.52], [-4.81, 8.71, 39.52], [-4.07, 6.52, 39.52], [-0.28, 0.47, 38.0], [-6.37, 8.16, 38.0], [-4.07, 6.52, 36.48], [-12.73, 1.02, 36.48], [-14.95, 7.61, 36.48], [-6.37, 8.16, 34.97], [-0.28, 0.47, 34.97], [-14.95, 7.61, 33.45], [-4.81, 8.71, 33.45], [-4.07, 6.52, 33.45], [-0.28, 0.47, 31.93], [-6.37, 8.16, 31.93], [-3.38, 6.7, 30.97], [-12.7, 1.1, 30.32], [-14.89, 7.64, 30.73], [-3.61, 0.59, 29.16], [-14.49, 1.81, 29.16], [-14.34, 7.61, 27.57], [-4.71, 8.72, 28.49], [-2.77, 7.91, 28.46], [-5.39, 7.25, 26.51], [-4.69, 3.85, 46.54], [-12.67, 3.52, 45.34], [-3.05, 4.41, 45.42], [-2.44, 2.17, 44.77], [-15.16, 5.06, 44.81], [-4.79, 3.85, 43.76], [-3.06, 1.93, 42.26], [-14.31, 5.39, 42.61], [-13.4, 3.26, 42.35], [-4.89, 3.77, 41.03], [-1.76, 4.87, 41.03], [-13.47, 3.22, 39.52], [-3.32, 4.32, 39.52], [-2.58, 2.12, 39.52], [-1.76, 4.87, 38.0], [-4.89, 3.77, 38.0], [-2.58, 2.12, 36.48], [-14.21, 5.42, 36.48], [-13.47, 3.22, 36.48], [-4.89, 3.77, 34.97], [-1.76, 4.87, 34.97], [-13.47, 3.22, 33.45], [-3.32, 4.32, 33.45], [-2.58, 2.12, 33.45], [-1.76, 4.87, 31.93], [-4.89, 3.77, 31.93], [-2.45, 2.37, 30.84], [-14.06, 5.43, 30.37], [-13.02, 3.44, 30.83], [-4.83, 6.0, 28.99], [-15.29, 5.23, 28.61], [-14.28, 3.44, 26.97], [-3.47, 5.65, 27.46], [-2.05, 1.56, 26.78], [-4.76, 3.54, 27.05], [-10.96, 1.65, 46.54], [-4.92, 1.32, 45.34], [-9.32, 2.21, 45.42], [-11.67, 8.76, 44.77], [-7.41, 2.86, 44.81], [-11.06, 1.65, 43.76], [-12.29, 8.52, 42.26], [-6.55, 3.2, 42.61], [-5.65, 1.06, 42.35], [-11.16, 1.57, 41.03], [-8.03, 2.67, 41.03], [-5.72, 1.02, 39.52], [-9.6, 2.12, 39.52], [-11.82, 8.71, 39.52], [-8.03, 2.67, 38.0], [-11.16, 1.57, 38.0], [-11.82, 8.71, 36.48], [-6.46, 3.22, 36.48], [-5.72, 1.02, 36.48], [-11.16, 1.57, 34.97], [-8.03, 2.67, 34.97], [-5.72, 1.02, 33.45], [-9.6, 2.12, 33.45], [-11.82, 8.71, 33.45], [-8.03, 2.67, 31.93], [-11.16, 1.57, 31.93], [-11.79, 8.67, 30.74], [-6.46, 3.25, 30.4], [-6.06, 0.99, 30.58], [-10.77, 0.91, 29.03], [-7.22, 2.73, 28.34], [-5.64, 0.88, 27.44], [-9.47, 2.36, 27.94], [-8.64, 0.4, 27.22], [-11.51, 3.31, 27.0], [-12.44, 6.05, 46.54], [-6.4, 5.71, 45.34], [-10.8, 6.61, 45.42], [-10.19, 4.37, 44.77], [-8.89, 7.25, 44.81], [-12.54, 6.04, 43.76], [-10.81, 4.13, 42.26], [-8.04, 7.59, 42.61], [-7.13, 5.46, 42.35], [-12.64, 5.97, 41.03], [-9.51, 7.06, 41.03], [-7.2, 5.42, 39.52], [-11.08, 6.52, 39.52], [-10.34, 4.32, 39.52], [-9.51, 7.06, 38.0], [-12.64, 5.97, 38.0], [-10.34, 4.32, 36.48], [-7.94, 7.61, 36.48], [-7.2, 5.42, 36.48], [-12.64, 5.97, 34.97], [-9.51, 7.06, 34.97], [-7.2, 5.42, 33.45], [-11.08, 6.52, 33.45], [-10.34, 4.32, 33.45], [-9.51, 7.06, 31.93], [-12.64, 5.97, 31.93], [-10.53, 4.36, 30.95], [-7.89, 7.64, 30.39], [-7.23, 5.36, 30.61], [-12.11, 6.49, 28.84], [-8.77, 7.26, 28.41], [-7.09, 5.29, 27.6], [-10.7, 5.98, 27.41], [-9.43, 4.36, 28.71], [-12.71, 6.59, 25.54]], "relaxed_positions_A": [[-7.29, 3.74, 7.22], [-6.09, 5.48, 8.27], [-14.21, 1.08, 8.01], [-5.99, 7.81, 8.02], [-8.11, 8.63, 8.07], [-7.39, 2.65, 8.38], [-8.26, 6.3, 8.46], [-3.75, 5.42, 8.81], [-6.21, 3.13, 9.44], [-1.72, 2.62, 9.38], [-2.46, 6.11, 9.53], [-1.85, 0.14, 9.7], [-4.22, 0.94, 9.83], [-9.67, 7.7, 9.94], [-3.92, 3.39, 10.22], [-2.1, 5.21, 10.83], [-5.68, 5.25, 10.86], [-7.49, 3.4, 11.58], [-6.06, 7.77, 11.72], [-0.67, 1.0, 11.75], [-5.44, 0.08, 11.77], [-5.89, 6.2, 12.14], [-5.29, 2.57, 12.2], [-2.82, 3.19, 12.46], [-7.14, 5.59, 13.0], [-4.66, 6.22, 13.25], [-4.1, 2.63, 13.3], [-4.57, 8.69, 13.66], [-9.31, 7.8, 13.67], [-3.9, 1.05, 13.71], [-2.47, 5.37, 13.87], [-4.34, 3.58, 14.58], [-7.84, 3.58, 14.62], [-5.97, 5.37, 15.32], [-0.39, 1.05, 15.48], [-5.81, 7.8, 15.52], [-8.07, 8.69, 15.54], [-7.6, 2.63, 15.89], [-8.17, 6.22, 15.94], [-3.64, 5.59, 16.19], [-6.34, 3.2, 16.75], [-1.8, 2.58, 17.0], [-2.37, 6.17, 17.06], [-1.9, 0.1, 17.41], [-4.17, 0.99, 17.42], [-9.58, 7.74, 17.46], [-4.0, 3.42, 17.63], [-2.13, 5.21, 18.33], [-5.64, 5.21, 18.37], [-7.51, 3.42, 19.07], [-6.07, 7.74, 19.23], [-0.66, 0.99, 19.27], [-5.41, 0.1, 19.29], [-5.88, 6.17, 19.64], [-5.31, 2.58, 19.69], [-2.83, 3.2, 19.94], [-7.15, 5.57, 20.49], [-4.67, 6.21, 20.75], [-4.09, 2.61, 20.8], [-4.56, 8.71, 21.18], [-9.32, 7.78, 21.18], [-3.91, 1.04, 21.23], [-2.48, 5.36, 21.36], [-4.3, 3.58, 22.07], [-7.95, 3.6, 22.24], [-6.03, 5.35, 22.74], [-14.3, 1.09, 22.95], [-5.8, 7.8, 23.04], [-8.1, 8.66, 23.14], [-7.56, 2.66, 23.52], [-8.19, 6.17, 23.59], [-3.79, 5.57, 23.79], [-6.24, 3.35, 24.19], [-1.8, 2.58, 24.31], [-2.51, 6.19, 24.58], [-1.89, 0.13, 24.88], [-4.12, 0.96, 24.86], [-9.68, 7.77, 25.0], [-3.96, 3.21, 24.89], [-2.27, 5.21, 25.88], [-14.3, 3.74, 7.22], [-13.11, 5.48, 8.27], [-7.19, 1.08, 8.01], [-13.0, 7.81, 8.02], [-15.13, 8.63, 8.07], [-14.4, 2.65, 8.38], [-15.27, 6.3, 8.46], [-10.76, 5.42, 8.81], [-13.22, 3.13, 9.44], [-8.73, 2.62, 9.38], [-9.47, 6.11, 9.53], [-8.86, 0.14, 9.7], [-11.23, 0.94, 9.83], [-2.66, 7.7, 9.94], [-10.93, 3.39, 10.22], [-9.12, 5.21, 10.83], [-12.69, 5.25, 10.86], [-14.5, 3.4, 11.58], [-13.08, 7.77, 11.72], [-7.68, 1.0, 11.75], [-12.45, 0.08, 11.77], [-12.9, 6.2, 12.14], [-12.31, 2.57, 12.2], [-9.83, 3.19, 12.46], [-14.15, 5.59, 13.0], [-11.68, 6.22, 13.25], [-11.11, 2.63, 13.3], [-11.58, 8.69, 13.66], [-16.33, 7.8, 13.67], [-10.91, 1.05, 13.71], [-9.48, 5.37, 13.87], [-11.35, 3.58, 14.58], [-14.85, 3.58, 14.62], [-12.98, 5.37, 15.32], [-7.41, 1.05, 15.48], [-12.82, 7.8, 15.52], [-15.08, 8.69, 15.54], [-14.61, 2.63, 15.89], [-15.18, 6.22, 15.94], [-10.65, 5.59, 16.19], [-13.35, 3.2, 16.75], [-8.82, 2.58, 17.0], [-9.38, 6.17, 17.06], [-8.91, 0.1, 17.41], [-11.18, 0.99, 17.42], [-16.59, 7.74, 17.46], [-11.01, 3.42, 17.63], [-9.14, 5.21, 18.33], [-12.65, 5.21, 18.37], [-14.52, 3.42, 19.07], [-13.09, 7.74, 19.23], [-7.67, 0.99, 19.27], [-12.42, 0.1, 19.29], [-12.89, 6.17, 19.64], [-12.32, 2.58, 19.69], [-9.84, 3.2, 19.94], [-14.18, 5.63, 20.48], [-11.68, 6.21, 20.75], [-11.1, 2.61, 20.8], [-11.57, 8.72, 21.17], [-16.34, 7.77, 21.18], [-10.93, 1.04, 21.23], [-9.49, 5.38, 21.37], [-11.31, 3.56, 22.09], [-14.77, 3.58, 22.0], [-13.04, 5.41, 22.75], [-7.36, 1.09, 23.02], [-12.85, 7.79, 22.97], [-15.13, 8.64, 23.15], [-14.55, 2.68, 23.33], [-15.29, 6.13, 23.5], [-10.71, 5.63, 23.63], [-13.31, 3.35, 24.17], [-8.72, 2.49, 24.67], [-9.51, 6.22, 24.57], [-11.88, 8.78, 24.88], [-11.06, 0.95, 24.87], [-2.67, 7.74, 25.0], [-10.94, 3.22, 24.68], [-9.47, 5.23, 25.88], [-6.16, 8.26, 46.48], [-14.14, 7.92, 45.28], [-1.56, 0.03, 45.36], [-3.91, 6.58, 44.71], [-13.67, 0.67, 44.75], [-6.26, 8.26, 43.7], [-4.53, 6.34, 42.2], [-12.82, 1.01, 42.55], [-14.87, 7.67, 42.29], [-6.37, 8.18, 40.98], [-0.27, 0.48, 40.98], [-14.94, 7.63, 39.46], [-4.8, 8.73, 39.46], [-4.06, 6.53, 39.46], [-0.27, 0.48, 37.94], [-6.37, 8.18, 37.94], [-4.06, 6.53, 36.43], [-12.72, 1.03, 36.43], [-14.94, 7.63, 36.43], [-6.37, 8.18, 34.91], [-0.27, 0.48, 34.91], [-14.94, 7.63, 33.39], [-4.8, 8.73, 33.39], [-4.06, 6.53, 33.39], [-0.27, 0.48, 31.88], [-6.37, 8.18, 31.88], [-3.34, 6.72, 30.89], [-12.68, 1.12, 30.25], [-14.86, 7.66, 30.76], [-3.64, 0.55, 29.14], [-14.48, 1.8, 29.17], [-14.45, 7.7, 27.41], [-4.71, 8.71, 28.46], [-2.76, 7.9, 28.57], [-5.39, 7.29, 26.58], [-4.68, 3.86, 46.48], [-12.66, 3.53, 45.28], [-3.04, 4.42, 45.36], [-2.43, 2.18, 44.71], [-15.15, 5.07, 44.75], [-4.78, 3.86, 43.7], [-3.05, 1.94, 42.2], [-14.3, 5.41, 42.55], [-13.39, 3.27, 42.29], [-4.88, 3.78, 40.98], [-1.75, 4.88, 40.98], [-13.46, 3.23, 39.46], [-3.32, 4.33, 39.46], [-2.58, 2.13, 39.46], [-1.75, 4.88, 37.94], [-4.88, 3.78, 37.94], [-2.58, 2.13, 36.43], [-14.2, 5.43, 36.43], [-13.46, 3.23, 36.43], [-4.88, 3.78, 34.91], [-1.75, 4.88, 34.91], [-13.46, 3.23, 33.39], [-3.32, 4.33, 33.39], [-2.58, 2.13, 33.39], [-1.75, 4.88, 31.88], [-4.88, 3.78, 31.88], [-2.47, 2.38, 30.74], [-14.01, 5.46, 30.29], [-13.0, 3.46, 30.82], [-4.84, 5.95, 28.99], [-15.3, 5.23, 28.64], [-14.31, 3.46, 26.87], [-3.51, 5.67, 27.45], [-2.06, 1.53, 26.84], [-4.77, 3.56, 27.06], [-10.96, 1.66, 46.48], [-4.91, 1.33, 45.28], [-9.31, 2.22, 45.36], [-11.67, 8.78, 44.71], [-7.4, 2.87, 44.75], [-11.05, 1.66, 43.7], [-12.28, 8.53, 42.2], [-6.55, 3.21, 42.55], [-5.64, 1.07, 42.29], [-11.16, 1.58, 40.98], [-8.02, 2.68, 40.98], [-5.71, 1.03, 39.46], [-9.59, 2.13, 39.46], [-11.81, 8.73, 39.46], [-8.02, 2.68, 37.94], [-11.16, 1.58, 37.94], [-11.81, 8.73, 36.43], [-6.45, 3.23, 36.43], [-5.71, 1.03, 36.43], [-11.16, 1.58, 34.91], [-8.02, 2.68, 34.91], [-5.71, 1.03, 33.39], [-9.59, 2.13, 33.39], [-11.81, 8.73, 33.39], [-8.02, 2.68, 31.88], [-11.16, 1.58, 31.88], [-11.76, 8.69, 30.62], [-6.43, 3.26, 30.34], [-5.99, 0.99, 30.7], [-10.79, 0.92, 29.01], [-7.15, 2.64, 28.4], [-5.61, 0.81, 27.28], [-9.46, 2.35, 27.8], [-8.65, 0.41, 27.27], [-11.51, 3.34, 27.0], [-12.44, 6.06, 46.48], [-6.39, 5.73, 45.28], [-10.79, 6.62, 45.36], [-10.18, 4.38, 44.71], [-8.88, 7.27, 44.75], [-12.53, 6.06, 43.7], [-10.8, 4.14, 42.2], [-8.03, 7.6, 42.55], [-7.12, 5.47, 42.29], [-12.64, 5.98, 40.98], [-9.5, 7.08, 40.98], [-7.19, 5.43, 39.46], [-11.07, 6.53, 39.46], [-10.33, 4.33, 39.46], [-9.5, 7.08, 37.94], [-12.64, 5.98, 37.94], [-10.33, 4.33, 36.43], [-7.93, 7.63, 36.43], [-7.19, 5.43, 36.43], [-12.64, 5.98, 34.91], [-9.5, 7.08, 34.91], [-7.19, 5.43, 33.39], [-11.07, 6.53, 33.39], [-10.33, 4.33, 33.39], [-9.5, 7.08, 31.88], [-12.64, 5.98, 31.88], [-10.51, 4.4, 30.85], [-7.87, 7.65, 30.34], [-7.24, 5.37, 30.67], [-12.03, 6.43, 28.93], [-8.78, 7.23, 28.41], [-7.09, 5.23, 27.49], [-10.73, 5.95, 27.38], [-9.36, 4.29, 28.66], [-12.65, 6.67, 25.79]], "largest_force_eV_per_A": 0.065}, "notes_on_the_results": {"warnings": ["KHgF₃'s bare levels, and so the dipole, are those of its partly filled plane, and may be far from a real surface's. So may the line-up, where the crystals hardly bond.", "The joined cell has rearranged, moving an atom of F in KHgF₃ by 2.3 Å, and another search could end elsewhere.", "The crystals have begun to react or mix, and the values include that. These atoms have lost at least half of their shortest bonds to their own crystal, and are bonded to the other: 2 F of KHgF₃ (from Hg to La).", "In the joined cell, through much of the slab of KHgF₃, some distances between neighbours have changed by about 0.4 Å beyond any strain, so it may no longer have the structure that is named."]}, "run_times": ["structure search with the learned potential PET-MAD and D3 (300 atoms): 845 s on 16 vCPUs (Intel Xeon).", "r²SCAN+rVV10 potentials and edges of a bulk crystal in our DFT code, 2 runs (5 to 32 atoms): 4 to 19 s each on 16 vCPUs (AMD EPYC, Intel Xeon).", "HSE06 band edges of a bulk crystal in our DFT code (32 atoms): 12 s on 60 vCPUs (AMD EPYC).", "HSE06 band edges of a bulk crystal in our DFT code (5 atoms): 11 s on 16 vCPUs (Intel Xeon).", "r²SCAN+rVV10 relaxation of a slab in our DFT code, 3 runs (140 to 300 atoms): 219 to 1,443 s each on 16 vCPUs (AMD EPYC, Intel Xeon).", "r²SCAN+rVV10 single point of a slab in our DFT code (300 atoms): 342 s on 60 vCPUs (Intel Xeon).", "r²SCAN+rVV10 single point of a slab in our DFT code, 2 runs (140 to 160 atoms): 228 to 297 s each on 16 vCPUs (AMD EPYC, Intel Xeon)."]}